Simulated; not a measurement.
{"series": "Core-level shifts of the host's atoms around a guest on a site of Si next to Ga on a site of Si in silicon", "what_changes": "the guest and the charge, and with them at times the shape or the kind of site", "about": "These values are gathered from the members' own records, and the series may have further members that aren't given here. A pair of members is compared in the methods that have both. The methods disagree on it if two put it in opposite orders, each by more than any stated margin, and it's otherwise too close to tell if one is within that margin. Signs are counted likewise. A percentage is null where the mean size is within the margin. Agreement between methods doesn't show that they're right.", "quantities": [{"quantity": "the Si 2p shift of the defect's own Si, or else of the one whose bonds it changes most, or if our count of bonds finds none, of the one within 5.5 Å that has the largest initial-state shift, against its own site in the perfect crystal (or, if it's on none, the mean of the sites), in eV", "methods_and_checks": ["Each is a ΔSCF shift in VASP, with a whole core hole, on r²SCAN's structure in a cell of 216 sites, and is positive for a higher binding energy. A small v is a vacancy. This method missed its lab check: r²SCAN's shifts of hosts' atoms were a mean 56% off those measured for the same bonds at surfaces, at interfaces and in films, mostly too large at charged defects and too small at neutral ones, and its shifts of guests were 89% off. That of Si–H in silicon had the wrong sign, and no metal's line was checked. In our tests on a few gas molecules, the frozen core of this PAW file for Si made Si 2p shifts about 10% larger than all-electron ΔSCF's in PySCF with bonds to F or Cl, and about 20% with bonds to O. With one k-point, atoms that should be alike beside a deep defect in silicon can differ in their places and shifts, and the most shifted of them is the one given. "], "members": [{"member": "Al_Si–Ga_Si(0)", "note": "The Si is on or near a site of its own, 2.4 Å from the nearest part of the defect, and has 3 Si at 2.34 to 2.37 Å and 1 Al at 2.40 Å.", "r²SCAN": -0.47, "HSE06": -0.44, "PBEsol": -0.43}, {"member": "As_Si–Ga_Si(0)", "note": "The Si is on or near a site of its own, 2.4 Å from the nearest part of the defect, and has 3 Si at 2.35 to 2.36 Å and 1 As at 2.40 Å. Another Si's initial-state shift in r²SCAN is the other way, -0.37 eV against this one's +0.48.", "r²SCAN": 0.45, "HSE06": 0.46, "PBEsol": 0.4}, {"member": "Au_Si–Ga_Si(-2)", "note": "The Si is on or near a site of its own, 2.4 Å from the nearest part of the defect, and has 3 Si at 2.32 to 2.36 Å and 1 Au at 2.36 Å.", "r²SCAN": -1.18, "HSE06": -1.22, "PBEsol": -1.08}, {"member": "B_Si–Ga_Si(0)", "note": "The Si is on or near a site of its own, 2.4 Å from the nearest part of the defect, and has 3 Si at 2.34 to 2.37 Å and 1 Ga at 2.41 Å. In the search for starts, another spin was too close to this closed shell to tell which is lower. In r²SCAN an atom of B_Si–Ga_Si(0) moved 0.40 Å from the start, which was HSE06's shape, so the two functionals may differ on its structure. With the hole the lowest empty level lies only 0.14 eV in r²SCAN and 0.12 eV in PBEsol above the highest filled one, at this k-point. So some charge may have fallen towards that hole, or another final state may lie close by, and this shift is less sure.", "r²SCAN": -0.54, "HSE06": -0.53, "PBEsol": -0.49}, {"member": "Bi_Si–Ga_Si(0)", "note": "The Si is on or near a site of its own, 2.4 Å from the nearest part of the defect, and has 3 Si at 2.34 Å and 1 Ga at 2.36 Å. Another Si's initial-state shift in r²SCAN is the other way, +0.21 eV against this one's -0.34.", "r²SCAN": -0.37, "HSE06": -0.38, "PBEsol": -0.33}, {"member": "C_Si–Ga_Si(-1)", "note": "The Si is on or near a site of its own, 2.4 Å from the nearest part of the defect, and has 3 Si at 2.34 to 2.37 Å and 1 Ga at 2.44 Å.", "r²SCAN": -0.68, "HSE06": -0.7, "PBEsol": -0.62}, {"member": "Ga_Si–Ga_Si(0)", "note": "The Si is on or near a site of its own, 2.4 Å from the nearest part of the defect, and has 3 Si at 2.34 to 2.37 Å and 1 Ga at 2.36 Å.", "r²SCAN": -0.31, "HSE06": -0.28, "PBEsol": -0.29}], "agreement": {"margin": 0.1, "all methods": {"on_each_member's_sign": {"agree": 7, "disagree": 0}, "on_each_pair's_order": {"agree": 18, "disagree": 0, "too_close_to_tell": 3}}, "HSE06 against r²SCAN": {"on_each_member's_sign": {"agree": 7, "disagree": 0}, "on_each_pair's_order": {"agree": 18, "disagree": 0, "too_close_to_tell": 3}, "mean_difference": 0.00143, "mean_absolute_difference_as_percent_of_the_mean_size": 3.7, "mean_absolute_difference_in_changes_between_members_as_percent_of_their_mean_size": 5.7}, "PBEsol against r²SCAN": {"on_each_member's_sign": {"agree": 7, "disagree": 0}, "on_each_pair's_order": {"agree": 18, "disagree": 0, "too_close_to_tell": 3}, "mean_difference": 0.0371, "mean_absolute_difference_as_percent_of_the_mean_size": 9.0, "mean_absolute_difference_in_changes_between_members_as_percent_of_their_mean_size": 9.3}}}]}